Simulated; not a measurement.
{"formula": "Gd3VO7", "space_group": "C222_1", "property": "effective masses", "method": {"name": "r²SCAN without spin–orbit coupling or phonons, as the bare bands' conductivity masses, averaged over each edge's carriers at 300 K", "program": "The DFT code and BoltzTraP2 26.3.1", "known_error": "We have no test on magnets, whose masses depend strongly on the functional."}, "notes": ["A carrier's mass is the harmonic mean over directions.", "The distance to the next band is the least at one k-point, among the states within 0.1 eV of the edge.", "Spin–orbit coupling on its heavy atoms can change the masses markedly.", "The moments are held in their order, which a real crystal may have lost at 300 K. Another order, even of nearly the same energy, can halve or double a heavy mass.", "Coordinates of k are in the reciprocal axes of the conventional cell.", "The remaining notes are on the crystal's structure and ground state.", "The gap in r²SCAN is typically 20 to 30% too narrow, by our tests.", "r²SCAN can choose the wrong magnetic order, or give one to a crystal that really has none."], "caution": "The crystal's structure or ground state is in some doubt; see the notes after the results.", "values": {"electron_mass_mₑ": 2.0, "electron_masses_by_direction_mₑ": {"along c": 1.1, "along b": 2.7, "along a": 4.8}, "electron_density_of_states_mass_mₑ": 2.2, "effective_density_of_conduction_states_at_300_K_per_cm3": 8.4e+19, "conduction_bottom_at": "Γ", "distance_to_the_next_conduction_band_of_its_spin_eV": 0.1, "hole_mass_mₑ": 2.2, "hole_masses_by_direction_mₑ": {"along a": 1.3, "along b": 3.0, "along c": 3.7}, "hole_density_of_states_mass_mₑ": 2.3, "effective_density_of_valence_states_at_300_K_per_cm3": 8.8e+19, "valence_top_at": "zone-boundary point k = (0, 1, 0)", "distance_to_the_next_valence_band_of_its_spin_eV": 0.08}, "structure": {"cell": {"a": 7.574, "b": 10.435, "c": 7.337}, "sites": [["Gd", "4a", 0.0502, 0, 0], ["Gd", "8c", 0.2306, 0.2726, 0.7631], ["V", "4a", 0.5086, 0, 0], ["O", "4b", 0, 0.1296, 0.25], ["O", "4b", 0, 0.556, 0.25], ["O", "4b", 0, 0.8604, 0.25], ["O", "8c", 0.1612, 0.3776, 0.0475], ["O", "8c", 0.1961, 0.3777, 0.4795]], "relaxed_in": "r²SCAN", "starting_structure": "a guess, made by putting other elements into another crystal's structure, and relaxing or resizing it with learned potentials"}, "ground_state": {"method": "r²SCAN", "program": "dft", "energy_above_hull_meV_per_atom": 75, "magnetic_order": "antiferromagnetic", "kind_of_order_is_decided_in_this_method": false}, "notes_on_the_results": {"notes": ["The remaining notes are on the crystal's structure and ground state.", "Learned potentials relaxed some other structures of this formula and put them higher, and DFT didn't calculate them, so one may still be lower.", "The magnetic order is undecided, since the lowest states are too close to rank with confidence.", "The gap depends on the order: in r²SCAN and on the same k-points, another state, with a net moment of 7.0 μB per formula unit, has a gap that is 0.13 eV narrower."]}, "run_times": {"this_property": ["r²SCAN single point with band energies, 5 runs (22 atoms, 128 k-points, spin-polarised): from 55 s (bands at 59 k-points) to 2.5 min (bands at 320 k-points) on 16 vCPUs (AMD EPYC), summing to 10 min.", "BoltzTraP2, band interpolation and Boltzmann transport (22 atoms, 18 bands, 573 irreducible k-points): 13 s on 4 vCPUs (Intel Xeon).", "Together these used 2.7 vCPU-hours."]}}